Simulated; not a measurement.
{"material": "P-3m1 MgI₂(0001) on I-43d Sc₄C₃(110)", "family": "junctions of semiconductors and insulators", "design": {"substrate": "Sc4C3", "film": "MgI2", "fit": 1}, "method": "One abrupt interface between two stoichiometric slabs in vacuum, at 0 K, with the film strained to the substrate. Indices are on the axes of each space group's standard setting. Each crystal was relaxed beforehand in r²SCAN+rVV10 in VASP. The learned potential PET-MAD ranked its faces and endings, and with D3 chose the arrangement, and but for magnetic metals and some other magnets set the film's thinning and inner displacements and each slab's far face, which DFT holds as they are. r²SCAN+rVV10 in our DFT code (PAW, 480 eV, dipole correction) relaxed up to 6 Å on each side of the interface, and the same atoms of each slab alone, for up to three pairs of endings. The values are those of the pair with the highest work of separation less the cost of its two cuts, which is the potential's less what the bare slabs gain in DFT. Band edges are those of the unstrained bulk crystals in HSE06, plus any spin–orbit shift from r²SCAN in VASP, lined up by the atoms' potentials in each slab's middle, and followed to the interface along any field there.", "check_against_measurements": {"summary": "The valence offsets were compared with published measurements on 103 pairs, whatever face was measured, and the conduction offsets on 40, many of them derived from measured gaps. They were 0.91 and 0.93 eV off (root mean square). Half of the valence offsets were within 0.38 eV, but 19 missed by over 1 eV, and the worst by 3.9 eV. Sorted afterwards, those with a face that is said to be made neutral by a partly filled plane, or with a warning of a field, did no better than predicting no change, and those with a gap of over 6 eV were about 1.2 eV off. The work and the dipole are unchecked. About a fifth of the library was added after this comparison: most of its magnets, ordered alloys and semimetals, every crystal of over 24 atoms, and those with Pr, Nd or a noble gas.", "properties": {"valence offset": {"bar": "missed, with a mean error in a change of 0.92 eV, against a bar of 0.35 and 1.76 for predicting no change", "least_change_taken_as_resolved": "0.95 eV"}, "conduction offset": {"bar": "missed, with a mean error in a change of 0.70 eV, against a bar of 0.35 and 1.42 for predicting no change", "least_change_taken_as_resolved": "0.95 eV"}}}, "warnings": ["Nothing tests how far the two crystals would react in time, or whether this interface could be grown. Other faces, endings or oxygen contents can give very different values."], "caution": "Some of these results are doubtful; see the notes after them.", "substrate": {"formula": "Sc4C3", "space_group": "I-43d", "lattice_lengths_A": [7.194, 7.194, 7.194], "face": "(110)", "cells_in_the_ending": 1, "outer_planes_before_relaxing": "Sc, Sc at 0.5 Å, C at 1.1 Å, C at 1.8 Å (the cut goes through a plane of Sc₂, and leaves it partly filled, with Sc)", "on_the_relaxed_bare_face": "each element's outermost atom lies at a depth of 0.0 Å for Sc and 0.7 Å for C", "hse06_gap_eV": 0.97, "r2scan_rvv10_gap_without_spin_orbit_coupling_eV": 0.53, "spin_orbit_coupling_included": false, "bare_ionisation_energy_eV": 2.27, "bare_electron_affinity_eV": 1.3}, "film": {"formula": "MgI2", "space_group": "P-3m1", "lattice_lengths_A": [4.155, 4.155, 6.869], "face": "(0001)", "cells_in_the_ending": 1, "outer_planes_before_relaxing": "I, Mg at 1.7 Å", "on_the_relaxed_bare_face": "each element's outermost atom lies at a depth of 0.0 Å for I and 1.6 Å for Mg", "note": "The lattice lengths are the unstrained crystal's, and the bare levels the strained film's.", "hse06_gap_eV": 4.14, "r2scan_rvv10_gap_without_spin_orbit_coupling_eV": 4.08, "spin_orbit_coupling_included": true, "bare_ionisation_energy_eV": 6.7, "bare_electron_affinity_eV": 2.56}, "fit": "7 cells of MgI₂(0001) on 3 of Sc₄C₃(110), with [1-100] along [001], in 109.8 Å² and 252 atoms; the film is strained by +4.9% and −0.1% in the plane and −1.2% along its normal", "values": {"valence_offset_eV": -4.21, "conduction_offset_eV": -1.04, "work_of_separation_J_per_m2": 0.43, "shortest_distance_across_A": 3.04, "interface_dipole_eV": 0.23, "alignment": "a broken gap (type III), with the lower conduction edge in MgI₂ and the higher valence edge in Sc₄C₃"}, "standard_errors": {"valence_offset_eV": 0.2, "conduction_offset_eV": 0.2, "interface_dipole_eV": 0.2}, "definitions": {"valence_offset_eV": "The film's valence edge less the substrate's.", "conduction_offset_eV": "The film's conduction edge less the substrate's.", "work_of_separation_J_per_m2": "The energy to part the interface into two relaxed slabs, with the film still strained.", "shortest_distance_across_A": "The shortest distance between an atom of the substrate and one of the film.", "interface_dipole_eV": "How far joining raises the film's levels against the substrate's, from where a common vacuum level puts them.", "standard_errors": "Rough allowances for tied endings, a field in a slab, charge in r²SCAN's bands or a semimetal's gap on the k-mesh. They aren't statistical, and leave out the method's own error."}, "search": ["the learned potential PET-MAD, with D3's dispersion, relaxed 32 placings of 2 pairs of endings, and has a work of separation of 0.62 J/m² for this one", "Sc₄C₃ ends, before relaxing and in one cell of its face, in Sc, Sc at 0.5 Å, C at 1.1 Å, C at 1.8 Å (the cut goes through a plane of Sc₂, and leaves it partly filled, with Sc)", "MgI₂ ends, before relaxing and in one cell of its face, in I, Mg at 1.7 Å"], "other_endings": ["in the same DFT with Sc₄C₃ ending in Sc, ScC at 0.6 Å, C at 1.3 Å, ScC at 2.0 Å (the cut goes through a plane of Sc₂, and leaves it partly filled, with Sc), which ranks 0.07 J/m² behind: valence offset −4.15 eV, conduction offset −0.98 eV, dipole −0.01 eV and work of separation 0.42 J/m², with a bare ionisation energy of 2.56 eV for Sc₄C₃ and I–Sc nearest across (its joined cell's furthest atom, of C, moved 1.26 Å; less sure, for charge in r²SCAN's own bands and a rearranged joined cell)"], "bonding": "shortest distance across 3.04 Å (I–Sc, the film's atom first); contacts within 1.17 times their covalent radii and 0.7 Å of both atoms' shortest: I–Sc 6.4 per nm² at 3.04–3.49 Å", "structure": {"cell_A": [[4.153, 5.874, 0.0], [-14.537, 5.874, 0.0], [0.0, 0.0, 56.0]], "symbols": "Sc Sc C C C Sc Sc Sc Sc C C C Sc Sc Sc Sc C C C Sc Sc Sc Sc C C C Sc Sc Sc Sc C C C Sc Sc Sc Sc C C C Sc Sc Sc Sc C C C Sc Sc Sc Sc C C C Sc Sc Sc Sc C C C Sc Sc Sc Sc C C C Sc Sc Sc Sc C C C Sc Sc Sc Sc C C C Sc Sc Sc Sc C C C Sc Sc Sc Sc C C C Sc Sc Sc Sc C C C Sc Sc Sc Sc C C C Sc Sc Sc Sc C C C Sc Sc Sc Sc C C C Sc Sc Sc Sc C C C Sc Sc Sc Sc C C C Sc Sc Sc Sc C C C Sc Sc Sc Sc C C C Sc Sc Sc Sc C C C Sc Sc Sc Sc C C C Sc Sc Sc Sc C C C Sc Sc Sc Sc C C C Sc Sc Sc Sc C C C Sc Sc I Mg I I Mg I I Mg I I Mg I I Mg I I Mg I I Mg I I Mg I I Mg I I Mg I I Mg I I Mg I I Mg I I Mg I I Mg I I Mg I I Mg I I Mg I I Mg I I Mg I I Mg I", "substrate_atoms": 189, "positions_from_the_learned_potential_A": [[-6.83, 8.47, 6.83], [-4.03, 6.43, 7.13], [-8.68, 7.87, 7.56], [-5.68, 7.38, 8.23], [-9.8, 4.79, 8.65], [-7.93, 6.17, 8.89], [-3.72, 8.85, 9.13], [-6.84, 8.9, 9.53], [-4.98, 6.1, 9.93], [-8.84, 10.61, 10.15], [-8.83, 7.32, 10.67], [-5.76, 8.48, 11.39], [-9.07, 4.69, 11.43], [-8.1, 9.67, 11.99], [-7.07, 6.74, 11.95], [-3.94, 7.64, 12.45], [-10.9, 5.51, 12.58], [-9.86, 10.28, 13.21], [-7.79, 7.71, 13.85], [-6.02, 9.11, 13.97], [-5.82, 5.87, 14.48], [-2.7, 5.87, 14.48], [-9.14, 9.11, 15.0], [-4.67, 7.71, 15.12], [-6.75, 10.28, 15.76], [-9.86, 11.38, 16.39], [-7.06, 7.64, 16.52], [-3.94, 6.75, 17.03], [-9.14, 3.82, 17.03], [-8.1, 10.57, 17.54], [-8.83, 8.44, 17.66], [-5.71, 7.34, 18.3], [-9.86, 4.77, 18.94], [-8.1, 6.17, 19.06], [-3.74, 8.81, 19.57], [-6.86, 8.81, 19.57], [-4.98, 6.17, 20.08], [-8.83, 10.65, 20.21], [-8.83, 7.34, 20.84], [-5.71, 8.44, 21.48], [-9.14, 4.7, 21.6], [-8.1, 9.69, 22.11], [-7.06, 6.75, 22.11], [-3.94, 7.64, 22.63], [-10.9, 5.51, 22.75], [-9.86, 10.28, 23.39], [-7.79, 7.71, 24.02], [-6.03, 9.09, 24.19], [-5.83, 5.85, 24.66], [-2.72, 5.86, 24.61], [-9.17, 9.15, 25.19], [-4.61, 7.66, 25.19], [-6.77, 10.26, 25.94], [-9.9, 11.35, 26.45], [-7.14, 7.61, 26.69], [-3.9, 6.75, 27.05], [-9.1, 3.81, 27.51], [-8.15, 10.71, 27.72], [-8.82, 8.52, 27.93], [-5.7, 7.39, 28.36], [-10.47, 4.7, 29.05], [-7.16, 8.61, 29.49], [-4.19, 6.75, 29.72], [1.48, 2.6, 6.83], [-10.26, 6.43, 7.13], [-0.37, 2.0, 7.56], [-11.91, 7.38, 8.23], [2.66, 4.79, 8.65], [-14.16, 6.17, 8.89], [-9.95, 8.85, 9.13], [1.46, 3.02, 9.53], [-11.21, 6.1, 9.93], [-0.54, 4.74, 10.15], [-0.53, 1.44, 10.67], [-11.99, 8.48, 11.39], [-11.15, 10.56, 11.43], [0.21, 3.8, 11.99], [-13.3, 6.74, 11.95], [-10.18, 7.64, 12.45], [1.56, 5.51, 12.58], [-1.56, 4.41, 13.21], [0.52, 1.84, 13.85], [2.29, 3.23, 13.97], [-12.05, 5.87, 14.48], [-8.93, 5.87, 14.48], [-0.83, 3.23, 15.0], [-10.9, 7.71, 15.12], [1.56, 4.41, 15.76], [-1.56, 5.51, 16.39], [1.25, 1.76, 16.52], [-10.18, 6.75, 17.03], [-11.21, 9.69, 17.03], [0.21, 4.7, 17.54], [-0.52, 2.57, 17.66], [-11.94, 7.34, 18.3], [2.6, 4.77, 18.94], [0.21, 0.29, 19.06], [-9.97, 8.81, 19.57], [1.45, 2.94, 19.57], [-11.21, 6.17, 20.08], [-0.52, 4.77, 20.21], [-0.52, 1.47, 20.84], [-11.94, 8.44, 21.48], [3.32, 4.7, 21.6], [0.21, 3.82, 22.11], [-13.29, 6.75, 22.11], [-10.18, 7.64, 22.63], [1.56, 5.51, 22.75], [-1.56, 4.41, 23.39], [0.52, 1.84, 24.02], [-12.26, 9.09, 24.21], [-12.06, 5.86, 24.67], [-8.96, 5.86, 24.63], [-0.86, 3.28, 25.18], [-10.85, 7.67, 25.24], [1.52, 4.4, 25.94], [-1.59, 5.47, 26.45], [1.16, 1.73, 26.73], [-10.09, 6.78, 27.13], [-11.18, 9.71, 27.48], [0.15, 4.84, 27.75], [-0.54, 2.61, 28.01], [-11.91, 7.37, 28.4], [2.03, 4.73, 29.03], [1.23, 2.77, 29.53], [-10.6, 6.59, 29.88], [-4.75, 2.6, 6.83], [2.2, 6.43, 7.13], [-2.45, 7.87, 7.56], [-3.61, 1.5, 8.23], [-3.57, 4.79, 8.65], [-1.7, 6.17, 8.89], [-1.64, 2.98, 9.13], [-4.77, 3.02, 9.53], [1.25, 6.1, 9.93], [-6.77, 4.74, 10.15], [-2.6, 7.32, 10.67], [-3.68, 2.61, 11.39], [-2.84, 4.69, 11.43], [-6.02, 3.8, 11.99], [-0.84, 6.74, 11.95], [-1.87, 1.76, 12.45], [-4.67, 5.51, 12.58], [-7.79, 4.41, 13.21], [-1.56, 7.71, 13.85], [-3.94, 3.23, 13.97], [0.41, 5.87, 14.48], [3.53, 5.87, 14.48], [-7.06, 3.23, 15.0], [-2.6, 1.84, 15.12], [-4.67, 4.41, 15.76], [-7.79, 5.51, 16.39], [-0.83, 7.64, 16.52], [-1.87, 0.88, 17.03], [-2.91, 3.82, 17.03], [-6.02, 4.7, 17.54], [-2.6, 8.44, 17.66], [0.52, 7.34, 18.3], [-3.63, 4.77, 18.94], [-1.87, 6.17, 19.06], [-1.66, 2.94, 19.57], [-4.78, 2.94, 19.57], [1.25, 6.17, 20.08], [-6.75, 4.77, 20.21], [-2.6, 7.34, 20.84], [-3.63, 2.57, 21.48], [-2.91, 4.7, 21.6], [-6.02, 3.82, 22.11], [-0.83, 6.75, 22.11], [-1.87, 1.76, 22.63], [-4.67, 5.51, 22.75], [-7.79, 4.41, 23.39], [-1.56, 7.71, 24.02], [-3.95, 3.22, 24.21], [0.39, 5.86, 24.66], [3.51, 5.87, 24.61], [-7.1, 3.28, 25.18], [-2.53, 1.79, 25.19], [-4.71, 4.39, 25.95], [-7.82, 5.46, 26.46], [-0.93, 7.61, 26.73], [-1.82, 0.9, 27.05], [-2.87, 3.83, 27.5], [-6.08, 4.84, 27.76], [-2.63, 8.49, 28.02], [-3.61, 1.51, 28.37], [-4.19, 4.75, 29.04], [-5.01, 2.78, 29.52], [2.06, 6.71, 29.72], [-6.31, 4.92, 49.17], [-3.83, 4.65, 47.54], [-5.22, 2.69, 45.91], [-6.33, 4.9, 42.42], [-3.85, 4.62, 40.78], [-5.23, 2.67, 39.15], [-6.33, 4.85, 35.8], [-3.82, 4.52, 34.26], [-5.29, 2.57, 32.6], [-9.87, 7.44, 49.17], [-7.39, 7.16, 47.54], [-8.78, 5.21, 45.91], [-9.89, 7.42, 42.42], [-7.41, 7.14, 40.78], [-8.79, 5.19, 39.15], [-9.95, 7.37, 35.76], [-7.5, 7.03, 34.28], [-8.81, 5.13, 32.52], [-6.02, 9.12, 49.17], [-3.54, 8.84, 47.54], [-4.92, 6.89, 45.91], [-6.03, 9.09, 42.42], [-3.55, 8.82, 40.78], [-4.93, 6.87, 39.15], [-6.07, 9.02, 35.81], [-3.61, 8.78, 34.31], [-4.97, 6.79, 32.62], [1.1, 4.08, 49.17], [-10.95, 9.68, 47.54], [-12.34, 7.72, 45.91], [1.09, 4.06, 42.42], [-10.97, 9.66, 40.78], [-12.35, 7.71, 39.15], [1.13, 3.97, 35.8], [-10.96, 9.57, 34.2], [-12.32, 7.65, 32.4], [-13.73, 5.76, 49.17], [-11.25, 5.49, 47.54], [-8.48, 9.4, 45.91], [-13.74, 5.74, 42.42], [-11.27, 5.46, 40.78], [-8.49, 9.38, 39.15], [-13.7, 5.68, 35.7], [-11.22, 5.32, 34.22], [-8.46, 9.26, 32.47], [-2.46, 6.6, 49.17], [0.02, 6.33, 47.54], [-1.36, 4.37, 45.91], [-2.47, 6.58, 42.42], [0.01, 6.3, 40.78], [-1.37, 4.35, 39.15], [-2.51, 6.52, 35.82], [-0.07, 6.16, 34.32], [-1.39, 4.25, 32.56], [-2.75, 2.4, 49.17], [-0.27, 2.13, 47.54], [2.5, 6.05, 45.91], [-2.77, 2.38, 42.42], [-0.29, 2.11, 40.78], [2.48, 6.03, 39.15], [-2.85, 2.32, 35.86], [-0.43, 2.1, 34.35], [2.45, 6.01, 32.65]], "relaxed_positions_A": [[-6.83, 8.47, 6.83], [-4.03, 6.43, 7.13], [-8.68, 7.87, 7.56], [-5.68, 7.38, 8.23], [-9.8, 4.79, 8.65], [-7.93, 6.17, 8.89], [-3.72, 8.85, 9.13], [-6.84, 8.9, 9.53], [-4.98, 6.1, 9.93], [-8.84, 10.61, 10.15], [-8.83, 7.32, 10.67], [-5.76, 8.48, 11.39], [-9.07, 4.69, 11.43], [-8.1, 9.67, 11.99], [-7.07, 6.74, 11.95], [-3.94, 7.64, 12.45], [-10.9, 5.51, 12.58], [-9.86, 10.28, 13.21], [-7.79, 7.71, 13.85], [-6.02, 9.11, 13.97], [-5.82, 5.87, 14.48], [-2.7, 5.87, 14.48], [-9.14, 9.11, 15.0], [-4.67, 7.71, 15.12], [-6.75, 10.28, 15.76], [-9.86, 11.38, 16.39], [-7.06, 7.64, 16.52], [-3.94, 6.75, 17.03], [-9.14, 3.82, 17.03], [-8.1, 10.57, 17.54], [-8.83, 8.44, 17.66], [-5.71, 7.34, 18.3], [-9.86, 4.77, 18.94], [-8.1, 6.17, 19.06], [-3.74, 8.81, 19.57], [-6.86, 8.81, 19.57], [-4.98, 6.17, 20.08], [-8.83, 10.65, 20.21], [-8.83, 7.34, 20.84], [-5.71, 8.44, 21.48], [-9.14, 4.7, 21.6], [-8.1, 9.69, 22.11], [-7.06, 6.75, 22.11], [-3.94, 7.64, 22.63], [-10.9, 5.51, 22.75], [-9.86, 10.28, 23.39], [-7.79, 7.71, 24.02], [-6.03, 9.1, 24.2], [-5.83, 5.85, 24.67], [-2.71, 5.86, 24.61], [-9.18, 9.16, 25.18], [-4.62, 7.66, 25.22], [-6.76, 10.26, 25.96], [-9.88, 11.34, 26.44], [-7.13, 7.62, 26.68], [-3.88, 6.71, 27.04], [-9.11, 3.8, 27.5], [-8.14, 10.72, 27.73], [-8.81, 8.49, 27.98], [-5.68, 7.36, 28.37], [-10.45, 4.69, 29.06], [-7.12, 8.59, 29.48], [-4.11, 6.8, 29.66], [1.48, 2.6, 6.83], [-10.26, 6.43, 7.13], [-0.37, 2.0, 7.56], [-11.91, 7.38, 8.23], [2.66, 4.79, 8.65], [-14.16, 6.17, 8.89], [-9.95, 8.85, 9.13], [1.46, 3.02, 9.53], [-11.21, 6.1, 9.93], [-0.54, 4.74, 10.15], [-0.53, 1.44, 10.67], [-11.99, 8.48, 11.39], [-11.15, 10.56, 11.43], [0.21, 3.8, 11.99], [-13.3, 6.74, 11.95], [-10.18, 7.64, 12.45], [1.56, 5.51, 12.58], [-1.56, 4.41, 13.21], [0.52, 1.84, 13.85], [2.29, 3.23, 13.97], [-12.05, 5.87, 14.48], [-8.93, 5.87, 14.48], [-0.83, 3.23, 15.0], [-10.9, 7.71, 15.12], [1.56, 4.41, 15.76], [-1.56, 5.51, 16.39], [1.25, 1.76, 16.52], [-10.18, 6.75, 17.03], [-11.21, 9.69, 17.03], [0.21, 4.7, 17.54], [-0.52, 2.57, 17.66], [-11.94, 7.34, 18.3], [2.6, 4.77, 18.94], [0.21, 0.29, 19.06], [-9.97, 8.81, 19.57], [1.45, 2.94, 19.57], [-11.21, 6.17, 20.08], [-0.52, 4.77, 20.21], [-0.52, 1.47, 20.84], [-11.94, 8.44, 21.48], [3.32, 4.7, 21.6], [0.21, 3.82, 22.11], [-13.29, 6.75, 22.11], [-10.18, 7.64, 22.63], [1.56, 5.51, 22.75], [-1.56, 4.41, 23.39], [0.52, 1.84, 24.02], [-12.26, 9.09, 24.22], [-12.05, 5.86, 24.69], [-8.95, 5.86, 24.62], [-0.87, 3.29, 25.17], [-10.85, 7.67, 25.27], [1.54, 4.4, 25.97], [-1.57, 5.45, 26.45], [1.17, 1.74, 26.73], [-10.07, 6.74, 27.12], [-11.15, 9.69, 27.48], [0.16, 4.84, 27.76], [-0.51, 2.56, 28.08], [-11.9, 7.34, 28.41], [2.07, 4.73, 29.03], [1.27, 2.76, 29.51], [-10.52, 6.63, 29.83], [-4.75, 2.6, 6.83], [2.2, 6.43, 7.13], [-2.45, 7.87, 7.56], [-3.61, 1.5, 8.23], [-3.57, 4.79, 8.65], [-1.7, 6.17, 8.89], [-1.64, 2.98, 9.13], [-4.77, 3.02, 9.53], [1.25, 6.1, 9.93], [-6.77, 4.74, 10.15], [-2.6, 7.32, 10.67], [-3.68, 2.61, 11.39], [-2.84, 4.69, 11.43], [-6.02, 3.8, 11.99], [-0.84, 6.74, 11.95], [-1.87, 1.76, 12.45], [-4.67, 5.51, 12.58], [-7.79, 4.41, 13.21], [-1.56, 7.71, 13.85], [-3.94, 3.23, 13.97], [0.41, 5.87, 14.48], [3.53, 5.87, 14.48], [-7.06, 3.23, 15.0], [-2.6, 1.84, 15.12], [-4.67, 4.41, 15.76], [-7.79, 5.51, 16.39], [-0.83, 7.64, 16.52], [-1.87, 0.88, 17.03], [-2.91, 3.82, 17.03], [-6.02, 4.7, 17.54], [-2.6, 8.44, 17.66], [0.52, 7.34, 18.3], [-3.63, 4.77, 18.94], [-1.87, 6.17, 19.06], [-1.66, 2.94, 19.57], [-4.78, 2.94, 19.57], [1.25, 6.17, 20.08], [-6.75, 4.77, 20.21], [-2.6, 7.34, 20.84], [-3.63, 2.57, 21.48], [-2.91, 4.7, 21.6], [-6.02, 3.82, 22.11], [-0.83, 6.75, 22.11], [-1.87, 1.76, 22.63], [-4.67, 5.51, 22.75], [-7.79, 4.41, 23.39], [-1.56, 7.71, 24.02], [-3.96, 3.22, 24.22], [0.4, 5.86, 24.68], [3.52, 5.86, 24.6], [-7.1, 3.29, 25.17], [-2.54, 1.79, 25.23], [-4.7, 4.4, 25.98], [-7.81, 5.45, 26.46], [-0.93, 7.61, 26.73], [-1.79, 0.85, 27.04], [-2.86, 3.81, 27.5], [-6.09, 4.85, 27.77], [-2.61, 8.44, 28.09], [-3.59, 1.49, 28.39], [-4.17, 4.75, 29.04], [-4.97, 2.77, 29.5], [2.14, 6.76, 29.67], [-6.3, 4.9, 49.34], [-3.82, 4.63, 47.72], [-5.2, 2.67, 46.08], [-6.31, 4.88, 42.59], [-3.84, 4.61, 40.96], [-5.22, 2.65, 39.32], [-6.32, 4.87, 35.82], [-3.81, 4.53, 34.22], [-5.27, 2.55, 32.58], [-9.86, 7.42, 49.34], [-7.38, 7.15, 47.72], [-8.76, 5.19, 46.08], [-9.87, 7.4, 42.59], [-7.4, 7.12, 40.96], [-8.78, 5.17, 39.32], [-9.93, 7.36, 35.79], [-7.5, 7.05, 34.22], [-8.8, 5.14, 32.47], [-6.0, 9.1, 49.34], [-3.52, 8.82, 47.72], [-4.91, 6.87, 46.08], [-6.02, 9.08, 42.59], [-3.54, 8.8, 40.96], [-4.92, 6.85, 39.32], [-6.06, 9.04, 35.81], [-3.6, 8.79, 34.25], [-4.97, 6.78, 32.58], [1.12, 4.06, 49.34], [-10.94, 9.66, 47.72], [-12.32, 7.71, 46.08], [1.1, 4.04, 42.59], [-10.96, 9.64, 40.96], [-12.34, 7.69, 39.32], [1.13, 3.99, 35.81], [-10.95, 9.57, 34.17], [-12.35, 7.63, 32.41], [-13.71, 5.74, 49.34], [-11.24, 5.47, 47.72], [-8.47, 9.38, 46.08], [-13.73, 5.72, 42.59], [-11.25, 5.44, 40.96], [-8.48, 9.37, 39.32], [-13.69, 5.69, 35.73], [-11.22, 5.33, 34.14], [-8.48, 9.26, 32.44], [-2.44, 6.58, 49.34], [0.04, 6.31, 47.72], [-1.35, 4.35, 46.08], [-2.46, 6.56, 42.59], [0.02, 6.28, 40.96], [-1.36, 4.33, 39.32], [-2.48, 6.53, 35.84], [-0.05, 6.17, 34.25], [-1.41, 4.24, 32.52], [-2.74, 2.38, 49.34], [-0.26, 2.11, 47.72], [2.51, 6.03, 46.08], [-2.75, 2.36, 42.59], [-0.28, 2.09, 40.96], [2.5, 6.01, 39.32], [-2.82, 2.32, 35.87], [-0.41, 2.1, 34.27], [2.44, 5.98, 32.61]], "largest_force_eV_per_A": 0.046}, "notes_on_the_results": {"warnings": ["Alone, the slab of Sc₄C₃ has states deep in its gap, as a face that isn't fully reconstructed does. Its bare levels, the dipole and the work may therefore be far from a real surface's, and so may the line-up where the crystals hardly bond.", "In r²SCAN's narrower gaps the two crystals' bands overlap, so charge that passes between them may make the offsets too small.", "The joined cell has rearranged, moving an atom of Sc in Sc₄C₃ by 1.2 Å, and another search could end elsewhere."]}, "run_times": ["structure search with the learned potential PET-MAD and D3 (252 atoms): 626 s on 16 vCPUs (AMD EPYC).", "r²SCAN+rVV10 potentials and edges of a bulk crystal in our DFT code, 2 runs (3 to 14 atoms): 5 to 11 s each on 16 vCPUs (AMD EPYC, Intel Xeon).", "HSE06 band edges of a bulk crystal in our DFT code, 2 runs (3 to 14 atoms): 6 to 14 s each on 16 vCPUs (AMD EPYC).", "r²SCAN+rVV10 relaxation of a slab in our DFT code, 2 runs (189 to 252 atoms): 2,265 to 13,252 s each on 16 vCPUs (Intel Xeon).", "r²SCAN+rVV10 single point of a slab in our DFT code (252 atoms): 2,891 s on 60 vCPUs (Intel Xeon).", "r²SCAN+rVV10 single point of a slab in our DFT code (189 atoms): 767 s on 16 vCPUs (AMD EPYC).", "r²SCAN+rVV10 relaxation of a slab in our DFT code, 3 runs (63 to 252 atoms): 39 to 1,587 s each on 16 vCPUs (Intel Xeon).", "r²SCAN+rVV10 single point of a slab in our DFT code, 2 runs (63 to 189 atoms): 59 to 282 s each on 16 vCPUs (Intel Xeon).", "r²SCAN+rVV10 single point of a slab in our DFT code (252 atoms): 571 s on 60 vCPUs (Intel Xeon)."]}